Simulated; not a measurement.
{"series": "Wet etching by HF with H₃O⁺, with 3 further water molecules: Si(SiH₃)–SiH₃, with H or F on the centre", "what_changes": "the number of F groups on the centre", "about": "These values are gathered from the members' own records, and the series may have further members that aren't given here. A pair of members is compared in the methods that have both. The methods disagree on it if two put it in opposite orders, each by more than any stated margin, and it's otherwise too close to tell if one is within that margin. Signs are counted likewise. A percentage is null where the mean size is within the margin. Agreement between methods doesn't show that they're right.", "quantities": [{"quantity": "the free-energy barrier at 25 °C, in kJ/mol, as the largest rise from the separate reactants, their complex or an intermediate", "methods_and_checks": ["Each cluster is a free molecule, whose name gives the bond that breaks after a dash, or as atoms 1 and 2 of its SMILES, and one step's rate isn't a film's etch rate. The functionals' values are def2-TZVPD single points by PySCF 2.15.1, in SMD water unless another continuum is named, on B3LYP-D4's structures, which a learned potential proposed, and with B3LYP-D4's vibrations. Any CCSD(T) is Psi4 1.11's DLPNO, with MP2's correction to the basis limit and ωB97M-V's solvation. The separate reactants are the cluster alone, and the etchant with its waters, each at 1 mol/L but for water, which is pure. Every method's barrier is along the path whose top is the lowest found by ωB97M-V, though it may start from a minimum beside that path, and every method's highest free energy is on that same path, which needn't be the lowest by the other methods. These calculations missed their check against measurements. ωB97M-V's barriers are 13 kJ/mol (17%) off on average for molecules in water, and order 49 of 53 clearly different pairs rightly, but its differences are about as far off as the measured ones are large. Against films' etch rates it's 27 kJ/mol (30%) off for Si, Ge and their compounds, and 44 (54%) too low for metals' oxides. It orders only 24 of 35 clear pairs of films rightly, and wrongly makes nitride faster than silica in dilute HF, and Ge slower than Si in H₂O₂.", "The etchant's parts start together, and the cost of bringing them together from a dilute bath is left out."], "members": [{"member": "SiH₂(SiH₃)–SiH₃", "note": "Direct. Its zero leaves out the coming together of HF and H₃O⁺ from a dilute bath, whose free energy is +21 kJ/mol by ωB97M-V at 1 mol/L, from three waters round each.", "ωB97M-V": 137.2, "PBE0-D3(BJ)": 140.4, "r²SCAN-D4": 138.8, "LC-ωPBE-D3(BJ)": 150.4, "CCSD(T)": 150.9, "ωB97M-V in C-PCM": 159.1}, {"member": "Si(SiH₃)F₂–SiH₃", "note": "Associative. Its zero leaves out the coming together of HF and H₃O⁺ from a dilute bath, whose free energy is +21 kJ/mol by ωB97M-V at 1 mol/L, from three waters round each.", "ωB97M-V": 107.1, "PBE0-D3(BJ)": 114.3, "r²SCAN-D4": 107.7, "LC-ωPBE-D3(BJ)": 125.5, "CCSD(T)": 119.3, "ωB97M-V in C-PCM": 141.4}], "agreement": {"margin": 4.0, "all methods": {"on_each_member's_sign": {"agree": 2, "disagree": 0}, "on_each_pair's_order": {"agree": 1, "disagree": 0}}, "PBE0-D3(BJ) against ωB97M-V": {"on_each_member's_sign": {"agree": 2, "disagree": 0}, "on_each_pair's_order": {"agree": 1, "disagree": 0}, "mean_difference": 5.2, "mean_absolute_difference_as_percent_of_the_mean_size": 4.3, "mean_absolute_difference_in_changes_between_members_as_percent_of_their_mean_size": 13.3}, "r²SCAN-D4 against ωB97M-V": {"on_each_member's_sign": {"agree": 2, "disagree": 0}, "on_each_pair's_order": {"agree": 1, "disagree": 0}, "mean_difference": 1.1, "mean_absolute_difference_as_percent_of_the_mean_size": 0.9, "mean_absolute_difference_in_changes_between_members_as_percent_of_their_mean_size": 3.3}, "LC-ωPBE-D3(BJ) against ωB97M-V": {"on_each_member's_sign": {"agree": 2, "disagree": 0}, "on_each_pair's_order": {"agree": 1, "disagree": 0}, "mean_difference": 15.8, "mean_absolute_difference_as_percent_of_the_mean_size": 12.9, "mean_absolute_difference_in_changes_between_members_as_percent_of_their_mean_size": 17.3}, "CCSD(T) against ωB97M-V": {"on_each_member's_sign": {"agree": 2, "disagree": 0}, "on_each_pair's_order": {"agree": 1, "disagree": 0}, "mean_difference": 13.0, "mean_absolute_difference_as_percent_of_the_mean_size": 10.6, "mean_absolute_difference_in_changes_between_members_as_percent_of_their_mean_size": 5.0}, "ωB97M-V in C-PCM against ωB97M-V": {"on_each_member's_sign": {"agree": 2, "disagree": 0}, "on_each_pair's_order": {"agree": 1, "disagree": 0}, "mean_difference": 28.1, "mean_absolute_difference_as_percent_of_the_mean_size": 23.0, "mean_absolute_difference_in_changes_between_members_as_percent_of_their_mean_size": 41.2}}}, {"quantity": "the path's highest free energy above the separate reactants at 25 °C, in kJ/mol", "methods_and_checks": ["Each cluster is a free molecule, whose name gives the bond that breaks after a dash, or as atoms 1 and 2 of its SMILES, and one step's rate isn't a film's etch rate. The functionals' values are def2-TZVPD single points by PySCF 2.15.1, in SMD water unless another continuum is named, on B3LYP-D4's structures, which a learned potential proposed, and with B3LYP-D4's vibrations. Any CCSD(T) is Psi4 1.11's DLPNO, with MP2's correction to the basis limit and ωB97M-V's solvation. The separate reactants are the cluster alone, and the etchant with its waters, each at 1 mol/L but for water, which is pure. Every method's barrier is along the path whose top is the lowest found by ωB97M-V, though it may start from a minimum beside that path, and every method's highest free energy is on that same path, which needn't be the lowest by the other methods. These calculations missed their check against measurements. ωB97M-V's barriers are 13 kJ/mol (17%) off on average for molecules in water, and order 49 of 53 clearly different pairs rightly, but its differences are about as far off as the measured ones are large. Against films' etch rates it's 27 kJ/mol (30%) off for Si, Ge and their compounds, and 44 (54%) too low for metals' oxides. It orders only 24 of 35 clear pairs of films rightly, and wrongly makes nitride faster than silica in dilute HF, and Ge slower than Si in H₂O₂.", "The etchant's parts start together, and the cost of bringing them together from a dilute bath is left out."], "members": [{"member": "SiH₂(SiH₃)–SiH₃", "ωB97M-V": 137.2, "PBE0-D3(BJ)": 140.4, "r²SCAN-D4": 138.8, "LC-ωPBE-D3(BJ)": 150.4, "CCSD(T)": 150.9, "ωB97M-V in C-PCM": 159.1}, {"member": "Si(SiH₃)F₂–SiH₃", "ωB97M-V": 107.1, "PBE0-D3(BJ)": 114.3, "r²SCAN-D4": 107.7, "LC-ωPBE-D3(BJ)": 125.5, "CCSD(T)": 119.3, "ωB97M-V in C-PCM": 141.4}], "agreement": {"margin": 4.0, "all methods": {"on_each_member's_sign": {"agree": 2, "disagree": 0}, "on_each_pair's_order": {"agree": 1, "disagree": 0}}, "PBE0-D3(BJ) against ωB97M-V": {"on_each_member's_sign": {"agree": 2, "disagree": 0}, "on_each_pair's_order": {"agree": 1, "disagree": 0}, "mean_difference": 5.2, "mean_absolute_difference_as_percent_of_the_mean_size": 4.3, "mean_absolute_difference_in_changes_between_members_as_percent_of_their_mean_size": 13.3}, "r²SCAN-D4 against ωB97M-V": {"on_each_member's_sign": {"agree": 2, "disagree": 0}, "on_each_pair's_order": {"agree": 1, "disagree": 0}, "mean_difference": 1.1, "mean_absolute_difference_as_percent_of_the_mean_size": 0.9, "mean_absolute_difference_in_changes_between_members_as_percent_of_their_mean_size": 3.3}, "LC-ωPBE-D3(BJ) against ωB97M-V": {"on_each_member's_sign": {"agree": 2, "disagree": 0}, "on_each_pair's_order": {"agree": 1, "disagree": 0}, "mean_difference": 15.8, "mean_absolute_difference_as_percent_of_the_mean_size": 12.9, "mean_absolute_difference_in_changes_between_members_as_percent_of_their_mean_size": 17.3}, "CCSD(T) against ωB97M-V": {"on_each_member's_sign": {"agree": 2, "disagree": 0}, "on_each_pair's_order": {"agree": 1, "disagree": 0}, "mean_difference": 13.0, "mean_absolute_difference_as_percent_of_the_mean_size": 10.6, "mean_absolute_difference_in_changes_between_members_as_percent_of_their_mean_size": 5.0}, "ωB97M-V in C-PCM against ωB97M-V": {"on_each_member's_sign": {"agree": 2, "disagree": 0}, "on_each_pair's_order": {"agree": 1, "disagree": 0}, "mean_difference": 28.1, "mean_absolute_difference_as_percent_of_the_mean_size": 23.0, "mean_absolute_difference_in_changes_between_members_as_percent_of_their_mean_size": 41.2}}}]}